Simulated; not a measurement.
{"formula": "Rb2SbO(OH)5", "space_group": "P-1", "property": "band gap", "method": {"name": "HSE06, without phonons or spin–orbit coupling, but for the values that name the coupling", "program": "dft", "known_error": "In our tests on crystals other than halides to which it gave 4 to 6 eV, HSE06 missed 14 measured band gaps by 0.4 eV on average, nearly always too narrow, and 28 edges of absorption by as much, either way."}, "notes": ["The change that spin–orbit coupling makes to the gap is from HSE06 made self-consistent with it.", "Coordinates of k are in the reciprocal axes of the conventional cell."], "values": {"band_gap_eV": 4.97, "gap_type": "indirect, but nearly direct", "valence_top_at": "zone-boundary point k = (0, 0, 0.5)", "conduction_bottom_at": "Γ", "least_direct_gap_eV": 4.99, "least_direct_gap_at": "Γ", "band_gap_with_spin_orbit_eV": 4.98, "least_direct_gap_with_spin_orbit_eV": 4.99}, "structure": {"cell": {"a": 5.353, "b": 6.808, "c": 9.348, "alpha": 84.45, "beta": 78.54, "gamma": 86.55}, "sites": [["Rb", "2i", 0.1665, 0.2301, 0.4164], ["Rb", "2i", 0.27, 0.693, 0.9251], ["Sb", "2i", 0.4687, 0.2311, 0.7256], ["O", "2i", 0.2215, 0.4502, 0.6739], ["O", "2i", 0.2292, 0.0198, 0.7046], ["O", "2i", 0.2535, 0.2485, 0.9256], ["O", "2i", 0.3143, 0.564, 0.2237], ["O", "2i", 0.3167, 0.9802, 0.1765], ["O", "2i", 0.3512, 0.7826, 0.4707], ["H", "2i", 0.1329, 0.5899, 0.2615], ["H", "2i", 0.1355, 0.9582, 0.2127], ["H", "2i", 0.3002, 0.9471, 0.618], ["H", "2i", 0.2987, 0.1416, 0.9941], ["H", "2i", 0.3009, 0.5484, 0.596]], "relaxed_in": "r²SCAN", "starting_structure": "a guess, made by putting other elements into another crystal's structure, and relaxing or resizing it with learned potentials"}, "ground_state": {"method": "r²SCAN", "program": "dft", "energy_above_hull_meV_per_atom": 0, "band_gap_eV": 3.85, "band_gap_with_spin_orbit_eV": 3.85, "magnetic_order": "none"}, "run_times": {"this_property": ["HSE06 single point with band energies, 2 runs (28 atoms): 7 s (12 k-points, bands at 1 k-point) and 13 s (18 k-points, bands at 7 k-points) on 16 vCPUs (AMD EPYC).", "HSE06+SOC single point with band energies (28 atoms, 12 k-points, bands at 1 k-point): 48 s on 16 vCPUs (AMD EPYC).", "Together these used 18 vCPU-minutes."]}}